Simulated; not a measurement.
{"series": "Local modes of P_Si–P_Si(-2) across hosts", "what_changes": "the host", "about": "These values are gathered from the members' own records, and the series may have further members that aren't given here. A pair of members is compared in the methods that have both. The methods disagree on it if two put it in opposite orders, each by more than any stated margin, and it's otherwise too close to tell if one is within that margin. Signs are counted likewise. A percentage is null where the mean size is within the margin. Agreement between methods doesn't show that they're right.", "quantities": [{"quantity": "the harmonic wavenumber of the highest local vibrational mode of the defect's light atoms and their neighbours, in cm⁻¹", "methods_and_checks": ["Plane-wave PAW DFT in VASP, by finite displacements, in cells of 64 to 224 sites. Each method relaxes the defect itself, on one fixed lattice. A mode counts as local only outside the host's phonon bands, so a defect with none may still vibrate faster than one whose mode lies in a gap between them. Another method's value is for the mode that is highest in r²SCAN, though it may not be that method's own highest. It's r²SCAN's value times their ratio, which may be from a smaller cell or fewer k-points. A small v is a vacancy. For modes of heavier atoms, r²SCAN passed a check against 45 measured lines in semiconductors, with none in an oxide. It found no mode for one. Its harmonic values of the rest were 2.0% off on average and 9% at worst, and its changes between defects in one host were 8% off, with the right sign in 269 of the 270 that were over 3%. HSE06 was about 2% off, and PBEsol and RPBE 3 to 4% too low."], "members": [{"member": "orthorhombic Si₂N₂O", "note": "In r²SCAN it lies 10% above the host's phonon bands. The light atom with the largest share is P (17%), which is nearest to N at 1.53 Å and O at 1.59 Å.", "r²SCAN": 1329.0, "HSE06": 1341.0, "PBEsol": 1291.0, "RPBE": 1276.0}, {"member": "β-Si₃N₄", "note": "In r²SCAN it lies 15% above the host's phonon bands. The light atom with the largest share is P (17%), which is nearest to N at 1.53 Å and N at 1.69 Å.", "r²SCAN": 1295.0, "HSE06": 1303.0, "PBEsol": 1265.0, "RPBE": 1263.0}], "agreement": {"margin": 10.0, "all methods": {"on_each_member's_sign": {"agree": 2, "disagree": 0}, "on_each_pair's_order": {"agree": 1, "disagree": 0}}, "HSE06 against r²SCAN": {"on_each_member's_sign": {"agree": 2, "disagree": 0}, "on_each_pair's_order": {"agree": 1, "disagree": 0}, "mean_difference": 10.0, "mean_absolute_difference_as_percent_of_the_mean_size": 0.8, "mean_absolute_difference_in_changes_between_members_as_percent_of_their_mean_size": 11.8}, "PBEsol against r²SCAN": {"on_each_member's_sign": {"agree": 2, "disagree": 0}, "on_each_pair's_order": {"agree": 1, "disagree": 0}, "mean_difference": -34.0, "mean_absolute_difference_as_percent_of_the_mean_size": 2.6, "mean_absolute_difference_in_changes_between_members_as_percent_of_their_mean_size": 23.5}, "RPBE against r²SCAN": {"on_each_member's_sign": {"agree": 2, "disagree": 0}, "on_each_pair's_order": {"agree": 1, "disagree": 0}, "mean_difference": -42.5, "mean_absolute_difference_as_percent_of_the_mean_size": 3.2, "mean_absolute_difference_in_changes_between_members_as_percent_of_their_mean_size": 61.8}}}]}